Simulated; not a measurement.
{"title": "Diffusion of Pt through V₂AlC, as an interstitial", "series": ["Guests in V₂AlC, between the sites", "Pt in conducting carbides, between the sites"], "method": "Plane-wave PAW DFT in our DFT code, in a neutral periodic cell of the ideal crystal, of fixed size, at 0 K, with no zero-point energy or spin–orbit coupling. The learned potential PET-OMat-S 1.0 proposed starting structures, and gives none of the values. r²SCAN relaxed them with quicker settings: a 2×2×2 k-mesh, a smearing of 0.2 eV, coarser grids, larger cores for a host's late metals, and plane waves that fade out around 390 eV. r²SCAN's energies are single points at those structures, on a 6×6×5 mesh (interpolated from a coarser one) with that cutoff at 570 eV and a search for lower electronic and magnetic states, and are extrapolated from a smearing of 0.1 eV to none. PBEsol, RPBE and optB86b-vdW gave single points on the coarse mesh, with spin only where r²SCAN has moments and with those structures stretched to each one's own lattice, and take r²SCAN's correction for the mesh. As a second code, VASP repeated r²SCAN's single points on the coarse mesh, at 600 eV and with its own PAW datasets, and takes the same correction. It's left out where its run seems to have lost the guest's moment, or didn't converge.", "search": "The potential found 17 forms and tried 53 paths between them. r²SCAN then made 14 relaxations, screened the saddles that could matter by single points, and made 8 climbing-image elastic bands, from bent starts. No saddle's vibrations were calculated. The search lets the guest push out a host atom that stays near, but adds no other defect to the ideal crystal. This is diffusion through the perfect lattice, while in a real film grain boundaries are often much faster.", "definitions": "The migration barrier is the highest saddle of the lowest path found on which the guest can travel without end, over the defect's lowest form. The highest saddle over the guest's own element is the solution energy plus the barrier. The guest comes from face-centred cubic Pt. The host's formation energy takes its carbon from diamond. A relaxation volume is by how much the defect would swell the crystal at a fixed shape (which the bulk modulus also assumes), and directions are on the conventional cell's three axes.", "known_errors": "Interstitials' barriers in compounds haven't been checked against measurements. In tests, a final mesh 1.6 times as dense moved 9 barriers by 0.01 eV on average (0.4% of their size, and 0.03 eV at most), and 21 vacancies' formation energies by 0.03 eV on average (1.4% of their size, and 0.13 eV at most). Cells of twice the size moved 14 barriers by 0.09 eV on average (3.0% of their size, and 0.39 eV at most), and 12 vacancies' formation energies by 0.07 eV on average (2.3% of their size, and 0.29 eV at most). VASP in our DFT code's place moved 7 barriers by 0.01 eV on average (0.3% of their size, and 0.02 eV at most), and 4 vacancies' formation energies by 0.01 eV on average (0.3% of their size, and 0.02 eV at most). The search can miss a lower path or form. Of 53 routes that a test searched again, twice as hard and with other potentials, 4 ended with a saddle or a resting form over 0.1 eV lower, and 2 with one that much higher, by up to 23% of the barrier. ", "host": {"name": "V₂AlC", "structure": "layered MAX phase", "space_group": "P6_3/mmc (194)", "r²SCAN lattice constants, Å": [2.886, 2.886, 13.119], "r²SCAN bulk modulus, GPa": 185, "supercell": "128 sites, at least 11.54 Å from their images", "formation energy, eV per atom": {"r²SCAN": -0.62, "PBEsol": -0.58, "RPBE": -0.56, "optB86b-vdW": -0.57, "r²SCAN in VASP": -0.62}}, "values": {"migration barrier, eV": {"r²SCAN": 0.34, "PBEsol": 0.31, "RPBE": 0.3, "optB86b-vdW": 0.28, "r²SCAN in VASP": 0.35}, "solution energy, eV": {"r²SCAN": 1.66, "PBEsol": 1.78, "RPBE": 1.55, "optB86b-vdW": 1.64, "r²SCAN in VASP": 1.61}, "highest saddle over the guest's own element, eV": {"r²SCAN": 2.0, "PBEsol": 2.09, "RPBE": 1.85, "optB86b-vdW": 1.92, "r²SCAN in VASP": 1.96}, "directions": "That barrier is for travel within the (0 0 1) plane or any equivalent.", "migration barrier in all three dimensions (an upper bound), eV": {"r²SCAN": 9.88, "PBEsol": 9.76, "RPBE": 9.27, "optB86b-vdW": 9.59, "r²SCAN in VASP": 9.91}, "agreement": "r²SCAN, PBEsol, RPBE and optB86b-vdW put the migration barrier from 0.28 to 0.34 eV, a spread of 18% of r²SCAN's value."}, "rates": {"about": "Each is log₁₀ of a rate in s⁻¹, as ν exp(−E/kT) with that functional's energy. ν is 1 THz, the frequency in a sine-shaped well of the limiting hop's r²SCAN height, length and mass. That leaves out the entropy and the number of equivalent hops, which can add two or more decades, and an error of 0.1 eV is 0.75 decades at 400 °C. Where the barrier is under a few kT, this law doesn't hold.", "one interstitial's passages over the highest saddle": {"100 °C": {"r²SCAN": 7.4, "PBEsol": 7.8, "RPBE": 8.0, "optB86b-vdW": 8.3}, "400 °C": {"r²SCAN": 9.4, "PBEsol": 9.7, "RPBE": 9.8, "optB86b-vdW": 9.9}, "800 °C": {"r²SCAN": 10.4, "PBEsol": 10.6, "RPBE": 10.6, "optB86b-vdW": 10.7}}}, "the lowest form, in r²SCAN": {"form": "The guest lies off the sites, 1.67 Å from the nearest.", "guest's nearest atoms' distances, Å": {"Al": [2.22, 2.22, 2.22], "V": [2.73, 2.73, 2.74, 2.74, 2.74, 2.74]}, "guest's moment, μB": 0.0, "relaxation volume, Å³": 19.7, "atoms around the guest (x y z from it, Å)": "Al -1.92 1.12 0.00; Al 0.01 -2.22 0.00; Al 1.92 1.11 0.00; V 0.00 1.66 -2.17; V 1.44 -0.83 -2.17; V -1.44 -0.83 -2.17; V 0.00 1.66 2.17; V 1.44 -0.83 2.17; V -1.44 -0.83 2.17; C 0.00 0.00 -3.30; C 0.00 0.00 3.30; Al -2.89 -1.67 0.00; Al 0.00 3.34 0.00; Al 2.90 -1.67 0.00"}, "the highest saddle, in r²SCAN": {"on a hop in which": "the guest moves 2.89 Å", "guest's nearest atoms' distances, Å": {"Al": [2.24, 2.35, 2.51, 2.62], "V": [2.48, 2.48, 2.91, 2.91]}, "guest's moment, μB": 0.0, "relaxation volume, Å³": 19.0, "atoms around the guest (x y z from it, Å)": "Al 0.36 -2.21 0.00; Al -1.23 2.01 0.00; V 0.37 1.00 2.24; V 0.37 1.00 -2.24; Al 1.81 1.74 0.00; Al -2.51 -0.76 0.00; V -1.09 -1.60 2.17; V -1.09 -1.60 -2.17; V 1.82 -1.58 2.14; V 1.82 -1.58 -2.14; Al 3.25 -0.71 0.00; V -2.51 0.94 2.16; V -2.51 0.94 -2.16; C -1.07 0.10 3.28; C -1.07 0.10 -3.28"}, "path": {"about": "Energies here are r²SCAN's with the quicker settings, over form A, which is the lowest with the final ones. These hops can be repeated without end, and each round advances the guest by 2.5 Å along [2 1 0] on average.", "forms": {"A": {"energy, eV": 0.0, "form": "The guest lies off the sites, 1.67 Å from the nearest."}}, "hops": [{"from": "A", "to": "A", "in which": "the guest moves 2.89 Å", "top, eV": 0.34}]}, "run_times": ["r²SCAN relaxation of the perfect supercell, in our DFT code (128 atoms): 65 s on 16 vCPUs (AMD EPYC).", "r²SCAN single points at the full cutoff, on the fine mesh with a search for lower electronic states, and on the coarse mesh, in our DFT code, 4 runs (128 to 129 atoms): 67 to 80 s each on one H100.", "single points in PBEsol, RPBE, optB86b-vdW, in our DFT code, 2 runs (128 to 129 atoms): 13 to 49 s each on one H100.", "relaxations of a reference crystal or molecule in each functional, in our DFT code, 10 runs (1 to 8 atoms): 5 to 66 s each on 8 vCPUs (AMD EPYC, AMD EPYC 9755).", "a search for forms and paths with the learned potential PET-OMat-S 1.0, which only proposes structures (129 atoms): 1,281 s on 8 vCPUs (AMD EPYC).", "a stretch of the search for the lowest path, which is many r²SCAN relaxations and elastic bands, in our DFT code (129 atoms): 399 s on one H100."]}